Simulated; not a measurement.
{"series": "On amorphous AlF₃, one Al atom takes one py after another", "what_changes": "their number", "about": "These values are gathered from the members' own records, and the series may have further members that aren't given here. A pair of members is compared in the methods that have both. The methods disagree on it if two put it in opposite orders, each by more than any stated margin, and it's otherwise too close to tell if one is within that margin. Signs are counted likewise. A percentage is null where the mean size is within the margin. Agreement between methods doesn't show that they're right.", "quantities": [{"quantity": "the energy to take up the last ligand, in eV", "methods_and_checks": ["A model of a step in thermal atomic layer etching. Materials and reagents are varied systematically, so this pair needn't be a known or workable etch. Each value is the energy of its equation's right side less the left, so a large positive one is a very unfavourable step. What isn't in square brackets is a gas. Each gas is the one written molecule, though some would condense or form dimers, as those of Al and Ga do strongly. Plane-wave PAW DFT, with no zero-point terms. Learned potentials proposed the structures, r²SCAN+rVV10 converged them, and any other method is a single point on those. RPBE has no dispersion term, so can put a state that dispersion binds, as it does a large adsorbed molecule, far too high. This sort of step hasn't been checked against measurements on surfaces. With two or more ligands on the atom, one search alone can miss a far lower form. "], "members": [{"member": "1", "note": "[surface] + pyridine → [Al with 1 py]. With 1 py, 1 of the surface's own F has gone to a new site, and that state's energy includes this, on which the methods can differ much. py is pyridine. Its own record lists a doubt.", "r²SCAN+rVV10": -1.69, "HSE06-D3(BJ)": -1.62, "rev-vdW-DF2": -1.49, "RPBE": -0.81, "ωB97M-V": -1.65}, {"member": "2", "note": "[Al with 1 py] + pyridine → [Al with 2 py]. With 1 py, 1 of the surface's own F has gone to a new site, and that state's energy includes this, on which the methods can differ much. With 2 py, 1 of the surface's own F has gone to a new site, and that state's energy includes this, on which the methods can differ much. py is pyridine. By a learned potential, the surface with 2 py on its Al atom is metastable by about 0.3 eV. Its own record lists a doubt.", "r²SCAN+rVV10": -1.31, "HSE06-D3(BJ)": -1.26, "rev-vdW-DF2": -1.23, "RPBE": -0.35, "ωB97M-V": -1.33}], "agreement": {"margin": 0.03, "all methods but RPBE": {"on_each_member's_sign": {"agree": 2, "disagree": 0}, "on_each_pair's_order": {"agree": 1, "disagree": 0}}, "all methods": {"on_each_member's_sign": {"agree": 2, "disagree": 0}, "on_each_pair's_order": {"agree": 1, "disagree": 0}}, "HSE06-D3(BJ) against r²SCAN+rVV10": {"on_each_member's_sign": {"agree": 2, "disagree": 0}, "on_each_pair's_order": {"agree": 1, "disagree": 0}, "mean_difference": 0.06, "mean_absolute_difference_as_percent_of_the_mean_size": 4.0, "mean_absolute_difference_in_changes_between_members_as_percent_of_their_mean_size": 5.3}, "rev-vdW-DF2 against r²SCAN+rVV10": {"on_each_member's_sign": {"agree": 2, "disagree": 0}, "on_each_pair's_order": {"agree": 1, "disagree": 0}, "mean_difference": 0.14, "mean_absolute_difference_as_percent_of_the_mean_size": 9.3, "mean_absolute_difference_in_changes_between_members_as_percent_of_their_mean_size": 31.6}, "ωB97M-V against r²SCAN+rVV10": {"on_each_member's_sign": {"agree": 2, "disagree": 0}, "on_each_pair's_order": {"agree": 1, "disagree": 0}, "mean_difference": 0.01, "mean_absolute_difference_as_percent_of_the_mean_size": 2.0, "mean_absolute_difference_in_changes_between_members_as_percent_of_their_mean_size": 15.8}, "RPBE against r²SCAN+rVV10": {"on_each_member's_sign": {"agree": 2, "disagree": 0}, "on_each_pair's_order": {"agree": 1, "disagree": 0}, "mean_difference": 0.92, "mean_absolute_difference_as_percent_of_the_mean_size": 61.3, "mean_absolute_difference_in_changes_between_members_as_percent_of_their_mean_size": 21.1}}}, {"quantity": "the energy for the atom to leave with its ligands, in eV", "methods_and_checks": ["A model of a step in thermal atomic layer etching. Materials and reagents are varied systematically, so this pair needn't be a known or workable etch. Each value is the energy of its equation's right side less the left, so a large positive one is a very unfavourable step. What isn't in square brackets is a gas. Each gas is the one written molecule, though some would condense or form dimers, as those of Al and Ga do strongly. Plane-wave PAW DFT, with no zero-point terms. Learned potentials proposed the structures, r²SCAN+rVV10 converged them, and any other method is a single point on those. RPBE has no dispersion term, so can put a state that dispersion binds, as it does a large adsorbed molecule, far too high. This sort of step hasn't been checked against measurements on surfaces. With two or more ligands on the atom, one search alone can miss a far lower form. "], "members": [{"member": "1", "note": "[Al with 1 py] → [vacancy] + AlF₃(py). With 1 py, 1 of the surface's own F has gone to a new site, and that state's energy includes this, on which the methods can differ much. Its own record lists a doubt.", "r²SCAN+rVV10": 4.07, "HSE06-D3(BJ)": 3.61, "rev-vdW-DF2": 3.34, "RPBE": 1.7, "ωB97M-V": 3.92}, {"member": "2", "note": "[Al with 2 py] → [vacancy] + AlF₃(py)₂. With 2 py, 1 of the surface's own F has gone to a new site, and that state's energy includes this, on which the methods can differ much. By a learned potential, the surface with 2 py on its Al atom is metastable by about 0.3 eV. Its own record lists a doubt.", "r²SCAN+rVV10": 4.48, "HSE06-D3(BJ)": 4.07, "rev-vdW-DF2": 3.81, "RPBE": 1.65, "ωB97M-V": 4.4}], "agreement": {"margin": 0.03, "all methods but RPBE": {"on_each_member's_sign": {"agree": 2, "disagree": 0}, "on_each_pair's_order": {"agree": 1, "disagree": 0}}, "all methods": {"on_each_member's_sign": {"agree": 2, "disagree": 0}, "on_each_pair's_order": {"agree": 0, "disagree": 1}}, "HSE06-D3(BJ) against r²SCAN+rVV10": {"on_each_member's_sign": {"agree": 2, "disagree": 0}, "on_each_pair's_order": {"agree": 1, "disagree": 0}, "mean_difference": -0.435, "mean_absolute_difference_as_percent_of_the_mean_size": 10.2, "mean_absolute_difference_in_changes_between_members_as_percent_of_their_mean_size": 12.2}, "rev-vdW-DF2 against r²SCAN+rVV10": {"on_each_member's_sign": {"agree": 2, "disagree": 0}, "on_each_pair's_order": {"agree": 1, "disagree": 0}, "mean_difference": -0.7, "mean_absolute_difference_as_percent_of_the_mean_size": 16.4, "mean_absolute_difference_in_changes_between_members_as_percent_of_their_mean_size": 14.6}, "ωB97M-V against r²SCAN+rVV10": {"on_each_member's_sign": {"agree": 2, "disagree": 0}, "on_each_pair's_order": {"agree": 1, "disagree": 0}, "mean_difference": -0.115, "mean_absolute_difference_as_percent_of_the_mean_size": 2.7, "mean_absolute_difference_in_changes_between_members_as_percent_of_their_mean_size": 17.1}, "RPBE against r²SCAN+rVV10": {"on_each_member's_sign": {"agree": 2, "disagree": 0}, "on_each_pair's_order": {"agree": 0, "disagree": 1}, "mean_difference": -2.6, "mean_absolute_difference_as_percent_of_the_mean_size": 60.8, "mean_absolute_difference_in_changes_between_members_as_percent_of_their_mean_size": 112.2}}}, {"quantity": "the energy of the whole removal from this site, in eV", "methods_and_checks": ["A model of a step in thermal atomic layer etching. Materials and reagents are varied systematically, so this pair needn't be a known or workable etch. Each value is the energy of its equation's right side less the left, so a large positive one is a very unfavourable step. What isn't in square brackets is a gas. Each gas is the one written molecule, though some would condense or form dimers, as those of Al and Ga do strongly. Plane-wave PAW DFT, with no zero-point terms. Learned potentials proposed the structures, r²SCAN+rVV10 converged them, and any other method is a single point on those. RPBE has no dispersion term, so can put a state that dispersion binds, as it does a large adsorbed molecule, far too high. This sort of step hasn't been checked against measurements on surfaces. With two or more ligands on the atom, one search alone can miss a far lower form. "], "members": [{"member": "1", "note": "[surface] + pyridine → [vacancy] + AlF₃(py). Its own record lists a doubt.", "r²SCAN+rVV10": 2.38, "HSE06-D3(BJ)": 1.99, "rev-vdW-DF2": 1.85, "RPBE": 0.89, "ωB97M-V": 2.27}, {"member": "2", "note": "[surface] + 2 pyridine → [vacancy] + AlF₃(py)₂. Its own record lists a doubt.", "r²SCAN+rVV10": 1.49, "HSE06-D3(BJ)": 1.19, "rev-vdW-DF2": 1.09, "RPBE": 0.49, "ωB97M-V": 1.42}], "agreement": {"margin": 0.03, "all methods but RPBE": {"on_each_member's_sign": {"agree": 2, "disagree": 0}, "on_each_pair's_order": {"agree": 1, "disagree": 0}}, "all methods": {"on_each_member's_sign": {"agree": 2, "disagree": 0}, "on_each_pair's_order": {"agree": 1, "disagree": 0}}, "HSE06-D3(BJ) against r²SCAN+rVV10": {"on_each_member's_sign": {"agree": 2, "disagree": 0}, "on_each_pair's_order": {"agree": 1, "disagree": 0}, "mean_difference": -0.345, "mean_absolute_difference_as_percent_of_the_mean_size": 17.8, "mean_absolute_difference_in_changes_between_members_as_percent_of_their_mean_size": 10.1}, "rev-vdW-DF2 against r²SCAN+rVV10": {"on_each_member's_sign": {"agree": 2, "disagree": 0}, "on_each_pair's_order": {"agree": 1, "disagree": 0}, "mean_difference": -0.465, "mean_absolute_difference_as_percent_of_the_mean_size": 24.0, "mean_absolute_difference_in_changes_between_members_as_percent_of_their_mean_size": 14.6}, "ωB97M-V against r²SCAN+rVV10": {"on_each_member's_sign": {"agree": 2, "disagree": 0}, "on_each_pair's_order": {"agree": 1, "disagree": 0}, "mean_difference": -0.09, "mean_absolute_difference_as_percent_of_the_mean_size": 4.7, "mean_absolute_difference_in_changes_between_members_as_percent_of_their_mean_size": 4.5}, "RPBE against r²SCAN+rVV10": {"on_each_member's_sign": {"agree": 2, "disagree": 0}, "on_each_pair's_order": {"agree": 1, "disagree": 0}, "mean_difference": -1.24, "mean_absolute_difference_as_percent_of_the_mean_size": 64.3, "mean_absolute_difference_in_changes_between_members_as_percent_of_their_mean_size": 55.1}}}]}